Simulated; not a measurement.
{"material": "R3m MoS₂(0001) on P-6m2 InSe(0001)", "family": "junctions of semiconductors and insulators", "design": {"substrate": "InSe P-6m2", "film": "MoS2 R3m", "fit": 1}, "method": "One abrupt interface between two stoichiometric slabs in vacuum, at 0 K, with the film strained to the substrate. Indices are on the axes of each space group's standard setting. Each crystal was relaxed beforehand in r²SCAN+rVV10 in VASP. The learned potential PET-MAD ranked its faces and endings, and with D3 chose the arrangement, and but for magnetic metals and some other magnets set the film's thinning and inner displacements and each slab's far face, which DFT holds as they are. r²SCAN+rVV10 in our DFT code (PAW, 480 eV, dipole correction) relaxed up to 6 Å on each side of the interface, and the same atoms of each slab alone, for up to three pairs of endings. The values are those of the pair with the highest work of separation less the cost of its two cuts, which is the potential's less what the bare slabs gain in DFT. Band edges are those of the unstrained bulk crystals in HSE06, plus any spin–orbit shift from r²SCAN in VASP, lined up by the atoms' potentials in each slab's middle, and followed to the interface along any field there.", "check_against_measurements": {"summary": "The valence offsets were compared with published measurements on 103 pairs, whatever face was measured, and the conduction offsets on 40, many of them derived from measured gaps. They were 0.91 and 0.93 eV off (root mean square). Half of the valence offsets were within 0.38 eV, but 19 missed by over 1 eV, and the worst by 3.9 eV. Sorted afterwards, those with a face that is said to be made neutral by a partly filled plane, or with a warning of a field, did no better than predicting no change, and those with a gap of over 6 eV were about 1.2 eV off. The work and the dipole are unchecked. About a fifth of the library was added after this comparison: most of its magnets, ordered alloys and semimetals, every crystal of over 24 atoms, and those with Pr, Nd or a noble gas.", "properties": {"valence offset": {"bar": "missed, with a mean error in a change of 0.92 eV, against a bar of 0.35 and 1.76 for predicting no change", "least_change_taken_as_resolved": "0.95 eV"}, "conduction offset": {"bar": "missed, with a mean error in a change of 0.70 eV, against a bar of 0.35 and 1.42 for predicting no change", "least_change_taken_as_resolved": "0.95 eV"}}}, "known_limit": "Our DFT code often warns that a k-mesh, which is shifted off Γ, lacks the crystal's symmetry. For 107 bulk crystals with that warning, the HSE06 gaps were within 0.1 eV of VASP's. Its effect on the slabs is untested.", "warnings": ["Nothing tests how far the two crystals would react in time, or whether this interface could be grown. Other faces, endings or oxygen contents can give very different values."], "substrate": {"formula": "InSe", "space_group": "P-6m2", "lattice_lengths_A": [4.026, 4.026, 16.891], "face": "(0001)", "cells_in_the_ending": 1, "outer_planes_before_relaxing": "Se, In at 1.3 Å", "on_the_relaxed_bare_face": "each element's outermost atom lies at a depth of 0.0 Å for Se and 1.3 Å for In", "hse06_gap_eV": 1.1, "r2scan_rvv10_gap_without_spin_orbit_coupling_eV": 0.79, "spin_orbit_coupling_included": true, "bare_ionisation_energy_eV": 5.66, "bare_electron_affinity_eV": 4.56}, "film": {"formula": "MoS2", "space_group": "R3m", "lattice_lengths_A": [3.178, 3.178, 18.608], "face": "(0001)", "cells_in_the_ending": 1, "outer_planes_before_relaxing": "S, Mo at 1.6 Å", "on_the_relaxed_bare_face": "each element's outermost atom lies at a depth of 0.0 Å for S and 1.6 Å for Mo", "note": "The lattice lengths are the unstrained crystal's, and the bare levels the strained film's.", "hse06_gap_eV": 1.41, "r2scan_rvv10_gap_without_spin_orbit_coupling_eV": 1.02, "spin_orbit_coupling_included": true, "bare_ionisation_energy_eV": 5.52, "bare_electron_affinity_eV": 4.11}, "fit": "7 cells of MoS₂(0001) on 4 of InSe(0001), with [1-540] along [11-20], in 56.1 Å² and 148 atoms; the film is strained by −4.2% and −4.2% in the plane and +2.3% along its normal", "values": {"valence_offset_eV": 0.15, "conduction_offset_eV": 0.46, "work_of_separation_J_per_m2": 0.27, "shortest_distance_across_A": 3.4, "interface_dipole_eV": 0.01, "alignment": "staggered (type II), with the lower conduction edge in InSe and the higher valence edge in MoS₂"}, "standard_errors": {}, "definitions": {"valence_offset_eV": "The film's valence edge less the substrate's.", "conduction_offset_eV": "The film's conduction edge less the substrate's.", "work_of_separation_J_per_m2": "The energy to part the interface into two relaxed slabs, with the film still strained.", "shortest_distance_across_A": "The shortest distance between an atom of the substrate and one of the film.", "interface_dipole_eV": "How far joining raises the film's levels against the substrate's, from where a common vacuum level puts them."}, "search": ["the learned potential PET-MAD, with D3's dispersion, relaxed 32 placings, and has a work of separation of 0.32 J/m² for this one", "InSe ends, before relaxing and in one cell of its face, in Se, In at 1.3 Å", "MoS₂ ends, before relaxing and in one cell of its face, in S, Mo at 1.6 Å"], "other_endings": [], "bonding": "shortest distance across 3.40 Å (S–Se, the film's atom first); contacts within 1.17 times their covalent radii and 0.7 Å of both atoms' shortest: none", "structure": {"cell_A": [[8.052, 0.0, 0.0], [-4.026, 6.973, 0.0], [0.0, 0.0, 69.12]], "symbols": "Se In In Se Se In In Se Se In In Se Se In In Se Se In In Se Se In In Se Se In In Se Se In In Se Se In In Se Se In In Se Se In In Se Se In In Se Se In In Se Se In In Se Se In In Se Se In In Se S Mo S S Mo S S Mo S S Mo S S Mo S S Mo S S Mo S S Mo S S Mo S S Mo S S Mo S S Mo S S Mo S S Mo S S Mo S S Mo S S Mo S S Mo S S Mo S S Mo S S Mo S S Mo S S Mo S S Mo S S Mo S S Mo S S Mo S S Mo S", "substrate_atoms": 64, "positions_from_the_learned_potential_A": [[0.0, 0.01, 6.57], [0.0, 2.33, 7.84], [0.0, 2.32, 10.63], [0.0, 0.0, 11.9], [2.01, 1.16, 15.02], [0.0, 0.0, 16.29], [0.0, 0.0, 19.08], [2.01, 1.16, 20.34], [0.0, 0.0, 23.47], [0.0, 2.32, 24.73], [0.0, 2.32, 27.52], [0.0, 0.0, 28.79], [2.01, 1.16, 31.91], [-0.0, 0.0, 33.17], [4.02, 6.97, 35.96], [2.01, 1.15, 37.24], [-2.01, 3.49, 6.57], [-2.01, 5.82, 7.84], [-2.01, 5.81, 10.63], [-2.01, 3.49, 11.9], [0.0, 4.65, 15.02], [-2.01, 3.49, 16.29], [-2.01, 3.49, 19.08], [0.0, 4.65, 20.34], [-2.01, 3.49, 23.47], [-2.01, 5.81, 24.73], [-2.01, 5.81, 27.52], [-2.01, 3.49, 28.79], [0.0, 4.65, 31.91], [-2.01, 3.49, 33.18], [6.04, 3.47, 35.97], [-0.0, 4.62, 37.24], [4.03, 0.01, 6.57], [4.03, 2.33, 7.84], [4.03, 2.32, 10.63], [4.03, -0.0, 11.9], [6.04, 1.16, 15.02], [4.03, -0.0, 16.29], [4.03, -0.0, 19.08], [6.04, 1.16, 20.34], [4.03, -0.0, 23.47], [4.03, 2.32, 24.73], [4.03, 2.32, 27.52], [4.03, -0.0, 28.79], [6.04, 1.16, 31.91], [-0.0, 6.97, 33.18], [-0.01, 6.95, 35.98], [6.03, 1.15, 37.24], [2.02, 3.49, 6.57], [2.02, 5.82, 7.84], [2.01, 5.81, 10.63], [2.01, 3.49, 11.9], [4.03, 4.65, 15.02], [2.01, 3.49, 16.29], [2.01, 3.49, 19.08], [4.03, 4.65, 20.34], [2.01, 3.49, 23.47], [2.01, 5.81, 24.73], [2.01, 5.81, 27.52], [2.01, 3.49, 28.79], [4.03, 4.65, 31.91], [2.01, 3.49, 33.18], [2.01, 3.47, 35.97], [4.02, 4.64, 37.21], [4.03, 4.49, 62.55], [4.6, 2.83, 60.95], [4.02, 4.49, 59.36], [-2.87, 5.82, 56.32], [-2.29, 4.16, 54.72], [-2.87, 5.82, 53.12], [-2.29, 4.16, 49.97], [4.04, 4.5, 48.37], [-2.29, 4.16, 46.78], [4.03, 4.51, 43.74], [4.61, 2.84, 42.14], [4.04, 4.51, 40.56], [1.15, 3.49, 62.55], [1.73, 1.83, 60.95], [1.15, 3.49, 59.36], [2.31, 4.83, 56.32], [2.89, 3.17, 54.72], [2.31, 4.83, 53.12], [2.89, 3.17, 49.97], [1.16, 3.5, 48.37], [2.89, 3.17, 46.78], [1.16, 3.51, 43.73], [1.73, 1.85, 42.13], [1.17, 3.51, 40.53], [3.45, 1.5, 62.55], [0.0, 6.81, 60.95], [3.45, 1.5, 59.36], [4.61, 2.84, 56.32], [5.19, 1.18, 54.72], [4.61, 2.83, 53.12], [5.19, 1.18, 49.97], [3.46, 1.51, 48.37], [5.19, 1.17, 46.78], [3.46, 1.52, 43.73], [0.01, 6.83, 42.13], [3.47, 1.52, 40.53], [6.33, 2.5, 62.55], [6.9, 0.83, 60.95], [6.33, 2.5, 59.36], [-0.56, 3.83, 56.32], [0.01, 2.17, 54.72], [-0.57, 3.83, 53.12], [0.01, 2.17, 49.97], [6.34, 2.5, 48.37], [0.01, 2.17, 46.78], [6.34, 2.52, 43.73], [6.91, 0.86, 42.13], [6.34, 2.53, 40.53], [0.58, 0.5, 62.55], [-2.87, 5.82, 60.95], [0.57, 0.5, 59.36], [1.74, 1.84, 56.32], [2.31, 0.18, 54.72], [1.74, 1.84, 53.12], [2.31, 0.18, 49.97], [0.59, 0.51, 48.37], [2.31, 0.18, 46.78], [0.58, 0.53, 43.73], [-2.87, 5.84, 42.14], [0.58, 0.52, 40.53], [-1.15, 5.48, 62.55], [-0.57, 3.82, 60.95], [-1.15, 5.48, 59.36], [0.01, 6.82, 56.32], [0.59, 5.16, 54.72], [0.01, 6.82, 53.12], [0.59, 5.16, 49.97], [-1.14, 5.49, 48.37], [0.58, 5.16, 46.78], [-1.14, 5.5, 43.73], [-0.56, 3.84, 42.13], [-1.15, 5.51, 40.53], [1.73, 6.48, 62.55], [2.3, 4.82, 60.95], [1.72, 6.48, 59.36], [6.91, 0.84, 56.32], [3.46, 6.16, 54.72], [6.91, 0.84, 53.12], [3.46, 6.16, 49.97], [1.74, 6.49, 48.37], [3.46, 6.16, 46.78], [1.73, 6.5, 43.73], [2.31, 4.84, 42.14], [1.74, 6.49, 40.53]], "relaxed_positions_A": [[0.0, 0.01, 6.57], [0.0, 2.33, 7.84], [0.0, 2.32, 10.63], [0.0, 0.0, 11.9], [2.01, 1.16, 15.02], [0.0, 0.0, 16.29], [0.0, 0.0, 19.08], [2.01, 1.16, 20.34], [0.0, 0.0, 23.47], [0.0, 2.32, 24.73], [0.0, 2.32, 27.52], [0.0, 0.0, 28.79], [2.01, 1.16, 31.91], [-0.0, 0.0, 33.17], [4.02, 6.98, 35.94], [2.01, 1.15, 37.22], [-2.01, 3.49, 6.57], [-2.01, 5.82, 7.84], [-2.01, 5.81, 10.63], [-2.01, 3.49, 11.9], [0.0, 4.65, 15.02], [-2.01, 3.49, 16.29], [-2.01, 3.49, 19.08], [0.0, 4.65, 20.34], [-2.01, 3.49, 23.47], [-2.01, 5.81, 24.73], [-2.01, 5.81, 27.52], [-2.01, 3.49, 28.79], [0.0, 4.65, 31.91], [-2.01, 3.49, 33.17], [6.05, 3.47, 35.95], [0.0, 4.63, 37.22], [4.03, 0.01, 6.57], [4.03, 2.33, 7.84], [4.03, 2.32, 10.63], [4.03, 0.0, 11.9], [6.04, 1.16, 15.02], [4.03, 0.0, 16.29], [4.03, 0.0, 19.08], [6.04, 1.16, 20.34], [4.03, 0.0, 23.47], [4.03, 2.32, 24.73], [4.03, 2.32, 27.52], [4.03, 0.0, 28.79], [6.04, 1.16, 31.91], [-0.0, 6.97, 33.18], [-0.01, 6.96, 35.96], [6.04, 1.15, 37.22], [2.02, 3.49, 6.57], [2.02, 5.82, 7.84], [2.01, 5.81, 10.63], [2.01, 3.49, 11.9], [4.03, 4.65, 15.02], [2.01, 3.49, 16.29], [2.01, 3.49, 19.08], [4.03, 4.65, 20.34], [2.01, 3.49, 23.47], [2.01, 5.81, 24.73], [2.01, 5.81, 27.52], [2.01, 3.49, 28.79], [4.03, 4.65, 31.91], [2.01, 3.49, 33.17], [2.0, 3.47, 35.95], [4.03, 4.65, 37.18], [4.03, 4.51, 62.7], [4.6, 2.85, 61.1], [4.02, 4.51, 59.5], [-2.86, 5.84, 56.47], [-2.29, 4.18, 54.87], [-2.87, 5.84, 53.27], [-2.29, 4.18, 50.12], [4.04, 4.52, 48.52], [-2.29, 4.18, 46.92], [4.04, 4.51, 43.76], [4.61, 2.85, 42.16], [4.04, 4.5, 40.58], [1.15, 3.51, 62.7], [1.73, 1.85, 61.1], [1.15, 3.51, 59.5], [2.31, 4.85, 56.47], [2.89, 3.19, 54.87], [2.31, 4.85, 53.27], [2.89, 3.19, 50.12], [1.16, 3.52, 48.52], [2.89, 3.19, 46.92], [1.16, 3.51, 43.75], [1.74, 1.85, 42.15], [1.16, 3.51, 40.55], [3.45, 1.52, 62.7], [0.0, 6.83, 61.1], [3.45, 1.52, 59.5], [4.61, 2.86, 56.47], [5.19, 1.19, 54.87], [4.61, 2.85, 53.27], [5.19, 1.2, 50.12], [3.46, 1.53, 48.52], [5.19, 1.19, 46.92], [3.46, 1.52, 43.75], [0.01, 6.83, 42.15], [3.47, 1.52, 40.55], [6.33, 2.52, 62.7], [6.9, 0.85, 61.1], [6.33, 2.52, 59.5], [-0.56, 3.85, 56.47], [0.01, 2.19, 54.87], [-0.57, 3.85, 53.27], [0.01, 2.19, 50.12], [6.34, 2.52, 48.52], [0.01, 2.19, 46.92], [6.34, 2.52, 43.75], [6.91, 0.86, 42.15], [6.34, 2.52, 40.55], [0.58, 0.52, 62.7], [-2.87, 5.84, 61.1], [0.57, 0.52, 59.5], [1.74, 1.86, 56.47], [2.31, 0.2, 54.87], [1.74, 1.86, 53.27], [2.31, 0.2, 50.12], [0.59, 0.53, 48.52], [2.31, 0.2, 46.92], [0.58, 0.53, 43.75], [-2.87, 5.84, 42.16], [0.58, 0.52, 40.55], [-1.15, 5.5, 62.7], [-0.57, 3.84, 61.1], [-1.15, 5.5, 59.5], [0.01, 6.84, 56.47], [0.59, 5.18, 54.87], [0.01, 6.84, 53.27], [0.59, 5.18, 50.12], [-1.14, 5.51, 48.52], [0.59, 5.18, 46.92], [-1.14, 5.5, 43.75], [-0.56, 3.85, 42.15], [-1.15, 5.51, 40.55], [1.73, 6.5, 62.7], [2.3, 4.84, 61.1], [1.72, 6.5, 59.5], [6.91, 0.86, 56.47], [3.46, 6.18, 54.87], [6.91, 0.86, 53.27], [3.46, 6.18, 50.12], [1.74, 6.51, 48.52], [3.46, 6.17, 46.92], [1.73, 6.5, 43.75], [2.31, 4.84, 42.16], [1.74, 6.49, 40.55]], "largest_force_eV_per_A": 0.035}, "notes_on_the_results": {"warnings": ["In the slab of MoS₂, the elements' potentials have shifted from the bulk's by amounts that differ by 0.27 eV, and their mean places its edges."]}, "run_times": ["structure search with the learned potential PET-MAD and D3 (148 atoms): 131 s on 16 vCPUs (AMD EPYC).", "r²SCAN+rVV10 potentials and edges of a bulk crystal in our DFT code, 2 runs (3 to 8 atoms): 7 to 9 s each on 16 vCPUs (AMD EPYC).", "HSE06 band edges of a bulk crystal in our DFT code, 2 runs (3 to 8 atoms): 10 to 17 s each on 16 vCPUs (AMD EPYC).", "r²SCAN+rVV10 relaxation of a slab in our DFT code, 3 runs (64 to 148 atoms): 44 to 181 s each on 16 vCPUs (Intel Xeon).", "r²SCAN+rVV10 single point of a slab in our DFT code, 3 runs (64 to 148 atoms): 74 to 1,039 s each on 16 vCPUs (Intel Xeon)."]}